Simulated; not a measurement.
{"reaction": "Pt(CH3)2(cod) + TiCl4 → Pt(CH3)(cod)Cl + Ti(CH3)Cl3", "what": "Exchange of ligands in the gas: CH3 on Pt changes places with Cl on the Ti of TiCl4.", "abbreviations": {"cod": "1,5-cyclooctadiene, C8H12"}, "about": "One reaction of two uncharged molecules in the gas. The first is a precursor for atomic layer or chemical vapour deposition, a fragment of one or the product of its earlier exchanges, and the other a co-reactant, etchant, by-product or radical that it may meet. Such reactions run where doses overlap, and are only analogues of those on a surface. The reaction was listed by rule, so the same pair may react faster in another way, and its molecules may never have been made. Each is taken as a monomer, though some, such as BH3 and many of Al's, dimerise. Formulas show which atoms are joined, and no multiple bonds.", "method": {"program": "PySCF 2.15.1, in Gaussian basis sets with density fitting. Elements beyond Kr have scalar-relativistic core potentials, and lighter ones no relativity.", "search": "The learned potential OrbMol-v2 searched each molecule's shapes, conformers and spins. It sought the path from random guesses with the bonds half made, and by drawing the free molecules together, and followed each saddle down on both sides. Isomers of one complex are taken to interconvert freely.", "structures": "The lowest few forms of each molecule and the lowest path's saddles were relaxed in ωB97X-D3(BJ), in def2-TZVP with def2-SVP on C and H. So were that path's intermediates, and the reactants' complex and the deepest one where the potential binds them by over 34 kJ/mol, in one whole spin. That functional also gave the harmonic vibrations (by finite differences), the dipoles, the Mayer bond orders and the Hirshfeld charges, whose free atoms are spherical, spin-restricted Hartree–Fock ones.", "energies": "Single points on those structures in def2-TZVPD, with no counterpoise correction. ωB97M-V is the main method, and each molecule has the spin that is lowest in it. Open shells are unrestricted, and so is a singlet saddle, pair's complex or molecule with a partly filled d shell, where ωB97X-D3(BJ) finds that lower. Those states were tested for stability only in that functional, from which the others start. The d⁰ molecules of Cr, Ru and Os were tested too, unless a doubt says otherwise, but are taken as open shells only where all four functionals prefer that by 8 kJ/mol or more, since exact exchange favours it. Other singlet molecules are restricted and untested. r²SCAN has no exact exchange, and usually puts barriers too low. Spin–orbit coupling is left out, but for the levels of free O, OH and halogen atoms, which are from separate first-order PBE0 runs in our DFT code.", "thermal_terms": "Ideal gases at 1 bar, of rigid rotors with unscaled harmonic vibrations, each in one conformer. The entropy of modes under about 100 cm⁻¹ is damped by Grimme's formula. All the methods share these terms.", "rates": "Transition-state theory from the free reactants over each saddle, with Eckart's tunnelling. That is in series with their meeting, as hard spheres 5 Å across, and with the products' parting, by detailed balance with such a meeting (or for a single product, with its falling apart at kT/h). They're forward rates, in the limit of high pressure, with any complex in a steady state. An error of 10 kJ/mol changes one eightfold at 300 °C. The shared entropies' error can be tenfold too, and isn't in the spread."}, "known_errors": ["Against measurements on small molecules, ωB97M-V missed three of our five marks. Its reaction enthalpies are off by 7 kJ/mol on average (8%) in 27 cases with no transition metal, which passed, and by 20 (24%) in 14 with one, which missed. Its 16 rates of abstraction are off threefold on average, which passed. Its 12 other rates are off twentyfold, and their changes between like cases by 106%, which missed. The worst are its only two of transition metals: Ti(NMe2)4 with NH3 is ten million times too slow, for no known reason, and Fe(CO)4 with H2, which changes spin, 20,000 times too fast. Its 20 activation energies are off by 7 kJ/mol (42%), which missed. In that order CCSD(T), which lacks that Ti case, is off by 6%, 16%, elevenfold, eightfold and 21%. Four more cases have no calculated rate. Nearly all the rates are of silanes and germanes, and none is of Mo, W, Ru, Rh or Ir, nor of an exchange between centres, a silylation, an addition to an oxo or a transfer of O.", "In 47 random cases with a rate, most of them small, a separate search from other random starts gave one over ten times higher in 1 (2%), by 300,000 times, and over ten times lower in 2.", "DFT refines only the potential's lowest saddle for a stage, unless that fails. "], "molecules": {"Pt(CH3)2(cod)": {"spin": "singlet", "reacting_bonds": ["Pt–C 2.06 Å, order 0.93"], "charges_e": ["Pt +0.36"], "dipole_D": 3.82, "symmetry_number": 2}, "TiCl4": {"spin": "singlet", "reacting_bonds": ["Ti–Cl 2.16 Å, order 1.20"], "dipole_D": 0.0, "symmetry_number": 12}, "Pt(CH3)(cod)Cl": {"spin": "singlet", "reacting_bonds": ["Pt–Cl 2.31 Å, order 0.78"], "charges_e": ["Pt +0.39"], "dipole_D": 6.58, "symmetry_number": 1}, "Ti(CH3)Cl3": {"spin": "singlet", "reacting_bonds": ["Ti–C 2.01 Å, order 1.20"], "dipole_D": 1.74, "symmetry_number": 3}}, "reaction_enthalpy_at_298_K_kJ_mol": {"ωB97M-V": 26.0, "PW6B95-D3(BJ)": 31.9, "PBE0-D3(BJ)": 33.0, "r²SCAN-D4": 41.1, "range": "15.1 kJ/mol, 46% of their mean size", "signs": "agree"}, "of_which_zero_point_kJ_mol": -2.9, "reaction_entropy_at_298_K_J_mol_K": 21.9, "ωB97M-V_reaction_free_energy_at_1_bar_kJ_mol": {"100 °C": 17.8, "200 °C": 15.6, "300 °C": 13.4, "400 °C": 11.1}, "paths": [{"whole_spin": "singlet", "tries": 192, "path": "The lowest found. A lower one may exist.", "stages": [{"saddle_between": "the reactants' complex and the products' complex, by descents on the potential, whose saddle is like this one", "imaginary_mode_cm-1": "60i", "enthalpy_over_the_free_reactants_at_298_K_kJ_mol": {"ωB97M-V": 58.5, "PW6B95-D3(BJ)": 47.4, "PBE0-D3(BJ)": 55.2, "r²SCAN-D4": 70.3, "range": "22.9 kJ/mol, 40% of their mean size", "signs": "agree"}, "of_which_zero_point_kJ_mol": 5.8, "entropy_at_298_K_J_mol_K": -200.1, "parting": ["Pt–C 2.44 Å, order 0.27", "Ti–Cl 2.37 Å, order 0.76"], "forming": ["Pt–Cl 2.47 Å, order 0.38", "Ti–C 2.19 Å, order 0.87"], "other_bonds_between_the_two": ["H–Ti 2.22 Å, order 0.12"], "charge_on_the_first_reactants_atoms_e": 0.36, "structure_Å": "Pt 0.00 0.00 0.00; C 1.08 1.71 0.38; H 0.70 2.17 1.30; H 0.94 2.43 -0.44; H 2.15 1.49 0.49; C 0.44 0.40 -2.37; H 1.27 0.85 -1.81; H 0.25 1.17 -3.15; H 0.78 -0.50 -2.87; C 1.51 -1.18 0.82; H 2.47 -0.68 0.67; C 0.70 -0.63 1.87; H 1.12 0.22 2.41; C -0.34 -1.39 2.67; H 0.15 -1.94 3.49; H -0.99 -0.64 3.15; C -1.19 -2.34 1.82; H -0.71 -3.32 1.73; H -2.15 -2.51 2.32; C -1.48 -1.79 0.44; H -2.45 -1.31 0.29; C -0.77 -2.10 -0.69; H -1.26 -1.96 -1.66; C 0.50 -2.92 -0.75; H 0.99 -2.70 -1.72; H 0.24 -4.00 -0.79; C 1.49 -2.64 0.39; H 2.50 -2.93 0.06; H 1.28 -3.28 1.26; Ti -1.75 0.49 -2.45; Cl -2.25 2.29 -3.59; Cl -1.83 1.62 -0.36; Cl -1.52 -0.98 -4.14; Cl -3.65 -0.52 -1.83"}]}], "rates": {"°C": [100, 200, 300, 400], "log10_rate_constant_cm3_per_molecule_and_s": {"ωB97M-V": [-25.1, -23.3, -22.0, -21.1], "PW6B95-D3(BJ)": [-23.6, -22.0, -21.0, -20.2], "PBE0-D3(BJ)": [-24.7, -22.9, -21.7, -20.8], "r²SCAN-D4": [-26.8, -24.6, -23.1, -22.0], "range": [3.2, 2.6, 2.1, 1.8]}, "ωB97M-V_log10_chance_per_collision": [-15.4, -13.6, -12.4, -11.5], "ωB97M-V_limited_at_300_°C_by": "a saddle", "ωB97M-V_tunnelling_factor_at_the_highest_saddle": [1.0, 1.0, 1.0, 1.0]}, "run_times": ["search over shapes, conformers and spins, with the learned potential OrbMol-v2, 2 runs (26 to 29 atoms): 125 to 180 s each on 16 vCPUs (AMD EPYC).", "ωB97X-D3(BJ) relaxations and vibrations, and single points in four functionals, in PySCF, 4 runs (5 to 29 atoms): 186 to 2,460 s each on 8 vCPUs (AMD EPYC).", "search over shapes, conformers and spins, with the learned potential OrbMol-v2, 2 runs (5 to 8 atoms): 18 to 20 s each on 4 vCPUs (Intel Xeon).", "search for a reaction's path, with the learned potential OrbMol-v2, 2 runs (34 atoms): 2,723 to 3,738 s each on 16 vCPUs (AMD EPYC).", "ωB97X-D3(BJ) saddle search and vibrations, and single points in four functionals, in PySCF (34 atoms): 11,546 s on 32 vCPUs (AMD EPYC)."]}